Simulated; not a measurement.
{"formula": "Ag2TiTe3O12", "space_group": "C2/m", "property": "infrared spectrum", "method": {"name": "r²SCAN, from the harmonic vibrations at Γ and the Born charges", "program": "dft", "known_error": "In our tests of r²SCAN on 200 measured infrared and Raman lines of 41 crystals, half of the frequencies were within 1.6% and nine in ten within 7%, soft ones worst, but no intensity was compared with a measurement."}, "notes": ["By symmetry, the optical modes are 10Ag + 8Bg, seen in Raman spectra alone; and 15Au + 18Bu, seen in infrared spectra alone.", "Only a few kinds of bond are examined in naming a mode's motion, so it may also stretch others.", "The lines are at their harmonic, transverse frequencies, and a negative one is imaginary. Stability away from Γ wasn't calculated. Intensities are areas, averaged over directions and for a mole of the formula as it's written. A relative one has the largest as 100, and is null where symmetry forbids the line. Brackets give the direction of the field that is absorbed. Only the main shares of the kinetic energy are given.", "The values leave out spin–orbit coupling.", "The remaining notes are on the crystal's structure and ground state.", "r²SCAN puts Cu's and Ag's filled d levels too high, so such a compound's gap is typically 0.8 to 1.5 eV too narrow, and can close."], "caution": "Some of these results are doubtful; see the notes after them.", "structure": {"cell": {"a": 12.376, "b": 7.145, "c": 7.17, "beta": 124.85}, "sites": [["Ag", "4e", 0.25, 0.25, 0], ["Ti", "2c", 0, 0, 0.5], ["Te", "2a", 0, 0, 0], ["Te", "4f", 0.25, 0.25, 0.5], ["O", "4i", 0.0679, 0, 0.8225], ["O", "4i", 0.3215, 0, 0.5659], ["O", "8j", 0.1283, 0.1909, 0.5677], ["O", "8j", 0.1268, 0.1968, 0.1752]], "relaxed_in": "r²SCAN", "starting_structure": "a guess, made by putting other elements into another crystal's structure, and relaxing or resizing it with learned potentials"}, "values": {"infrared_active_lines": 33, "strongest_line_cm-1": 662, "its_intensity_km_per_mol": 3601, "total_intensity_km_per_mol": 19517, "highest_polar_longitudinal_frequency_cm-1": 825, "lines": [{"frequency_cm-1": -9, "symmetry": "Bu (⊥ b)", "relative_intensity": 0, "raman_active": false, "kinetic_energy": "Ag 93%"}, {"frequency_cm-1": 25, "symmetry": "Au (∥ b)", "relative_intensity": 0, "raman_active": false, "kinetic_energy": "Ag 85%"}, {"frequency_cm-1": 69, "symmetry": "Au (∥ b)", "relative_intensity": 0, "raman_active": false, "kinetic_energy": "Ag 88%"}, {"frequency_cm-1": 74, "symmetry": "Bu (⊥ b)", "relative_intensity": 4, "raman_active": false, "kinetic_energy": "Ag 75%, Te 17%"}, {"frequency_cm-1": 85, "symmetry": "Au (∥ b)", "relative_intensity": 1, "raman_active": false, "kinetic_energy": "Ag 72%, Te 20%"}, {"frequency_cm-1": 100, "symmetry": "Bu (⊥ b)", "relative_intensity": 1, "raman_active": false, "kinetic_energy": "Ag 59%, Te 26%"}, {"frequency_cm-1": 110, "symmetry": "Au (∥ b)", "relative_intensity": 4, "raman_active": false, "kinetic_energy": "Te 53%, O 18%, Ti 16%"}, {"frequency_cm-1": 122, "symmetry": "Au (∥ b)", "relative_intensity": 0, "raman_active": false, "kinetic_energy": "Te 69%, O 16%"}, {"frequency_cm-1": 128, "symmetry": "Bu (⊥ b)", "relative_intensity": 5, "raman_active": false, "kinetic_energy": "Te 54%, Ti 17%"}, {"frequency_cm-1": 182, "symmetry": "Bg", "relative_intensity": null, "raman_active": true, "kinetic_energy": "O 100%"}, {"frequency_cm-1": 183, "symmetry": "Au (∥ b)", "relative_intensity": 0, "raman_active": false, "kinetic_energy": "O 51%, Te 30%, Ti 16%"}, {"frequency_cm-1": 187, "symmetry": "Ag", "relative_intensity": null, "raman_active": true, "kinetic_energy": "O 100%"}, {"frequency_cm-1": 190, "symmetry": "Bu (⊥ b)", "relative_intensity": 0, "raman_active": false, "kinetic_energy": "O 51%, Te 35%"}, {"frequency_cm-1": 210, "symmetry": "Bg", "relative_intensity": null, "raman_active": true, "kinetic_energy": "O 100%"}, {"frequency_cm-1": 221, "symmetry": "Au (∥ b)", "relative_intensity": 22, "raman_active": false, "kinetic_energy": "Te 48%, O 45%"}, {"frequency_cm-1": 228, "symmetry": "Bu (⊥ b)", "relative_intensity": 39, "raman_active": false, "kinetic_energy": "O 53%, Te 37%"}, {"frequency_cm-1": 235, "symmetry": "Au (∥ b)", "relative_intensity": 2, "raman_active": false, "kinetic_energy": "O 78%, Te 21%"}, {"frequency_cm-1": 238, "symmetry": "Bu (⊥ b)", "relative_intensity": 30, "raman_active": false, "kinetic_energy": "O 59%, Ti 26%"}, {"frequency_cm-1": 259, "symmetry": "Ag", "relative_intensity": null, "raman_active": true, "kinetic_energy": "O 100%"}, {"frequency_cm-1": 265, "symmetry": "Bu (⊥ b)", "relative_intensity": 25, "raman_active": false, "kinetic_energy": "O 70%, Ti 18%"}, {"frequency_cm-1": 268, "symmetry": "Ag", "relative_intensity": null, "raman_active": true, "kinetic_energy": "O 100%"}, {"frequency_cm-1": 275, "symmetry": "Bg", "relative_intensity": null, "raman_active": true, "kinetic_energy": "O 100%"}, {"frequency_cm-1": 280, "symmetry": "Au (∥ b)", "relative_intensity": 4, "raman_active": false, "kinetic_energy": "O 85%"}, {"frequency_cm-1": 312, "symmetry": "Bu (⊥ b)", "relative_intensity": 1, "raman_active": false, "kinetic_energy": "O 59%, Te 38%"}, {"frequency_cm-1": 318, "symmetry": "Bg", "relative_intensity": null, "raman_active": true, "kinetic_energy": "O 100%"}, {"frequency_cm-1": 333, "symmetry": "Ag", "relative_intensity": null, "raman_active": true, "kinetic_energy": "O 100%"}, {"frequency_cm-1": 336, "symmetry": "Au (∥ b)", "relative_intensity": 3, "raman_active": false, "kinetic_energy": "O 98%"}, {"frequency_cm-1": 360, "symmetry": "Bu (⊥ b)", "relative_intensity": 1, "raman_active": false, "kinetic_energy": "O 94%"}, {"frequency_cm-1": 384, "symmetry": "Bu (⊥ b)", "relative_intensity": 29, "raman_active": false, "kinetic_energy": "Te 36%, O 34%, Ti 30%"}, {"frequency_cm-1": 411, "symmetry": "Bu (⊥ b)", "relative_intensity": 56, "raman_active": false, "kinetic_energy": "Te 38%, Ti 32%, O 30%"}, {"frequency_cm-1": 415, "symmetry": "Au (∥ b)", "relative_intensity": 52, "raman_active": false, "kinetic_energy": "Te 36%, O 32%, Ti 32%"}, {"frequency_cm-1": 431, "symmetry": "Ag", "relative_intensity": null, "raman_active": true, "kinetic_energy": "O 100%"}, {"frequency_cm-1": 444, "symmetry": "Bu (⊥ b)", "relative_intensity": 0, "raman_active": false, "kinetic_energy": "O 84%"}, {"frequency_cm-1": 454, "symmetry": "Ag", "relative_intensity": null, "raman_active": true, "kinetic_energy": "O 100%"}, {"frequency_cm-1": 460, "symmetry": "Bg", "relative_intensity": null, "raman_active": true, "kinetic_energy": "O 100%"}, {"frequency_cm-1": 487, "symmetry": "Bu (⊥ b)", "relative_intensity": 4, "raman_active": false, "kinetic_energy": "O 58%, Te 35%"}, {"frequency_cm-1": 488, "symmetry": "Au (∥ b)", "relative_intensity": 0, "raman_active": false, "kinetic_energy": "O 59%, Te 33%"}, {"frequency_cm-1": 497, "symmetry": "Bu (⊥ b)", "relative_intensity": 7, "raman_active": false, "kinetic_energy": "O 50%, Te 31%, Ti 19%"}, {"frequency_cm-1": 498, "symmetry": "Ag", "relative_intensity": null, "raman_active": true, "kinetic_energy": "O 100%"}, {"frequency_cm-1": 621, "symmetry": "Ag", "relative_intensity": null, "raman_active": true, "kinetic_energy": "O 100%", "motion": "stretches Te–O"}, {"frequency_cm-1": 623, "symmetry": "Bg", "relative_intensity": null, "raman_active": true, "kinetic_energy": "O 100%", "motion": "stretches Te–O"}, {"frequency_cm-1": 627, "symmetry": "Bg", "relative_intensity": null, "raman_active": true, "kinetic_energy": "O 100%", "motion": "stretches Te–O"}, {"frequency_cm-1": 662, "symmetry": "Bu (⊥ b)", "relative_intensity": 100, "raman_active": false, "kinetic_energy": "O 92%", "motion": "stretches Te–O"}, {"frequency_cm-1": 669, "symmetry": "Bu (⊥ b)", "relative_intensity": 76, "raman_active": false, "kinetic_energy": "O 92%", "motion": "stretches Te–O"}, {"frequency_cm-1": 679, "symmetry": "Au (∥ b)", "relative_intensity": 67, "raman_active": false, "kinetic_energy": "O 92%", "motion": "stretches Te–O"}, {"frequency_cm-1": 726, "symmetry": "Au (∥ b)", "relative_intensity": 0, "raman_active": false, "kinetic_energy": "O 95%", "motion": "stretches Te–O"}, {"frequency_cm-1": 734, "symmetry": "Bu (⊥ b)", "relative_intensity": 0, "raman_active": false, "kinetic_energy": "O 94%", "motion": "stretches Te–O"}, {"frequency_cm-1": 739, "symmetry": "Au (∥ b)", "relative_intensity": 6, "raman_active": false, "kinetic_energy": "O 95%", "motion": "stretches Te–O"}, {"frequency_cm-1": 819, "symmetry": "Ag", "relative_intensity": null, "raman_active": true, "kinetic_energy": "O 100%", "motion": "stretches Te–O"}, {"frequency_cm-1": 835, "symmetry": "Bg", "relative_intensity": null, "raman_active": true, "kinetic_energy": "O 100%", "motion": "stretches Te–O"}, {"frequency_cm-1": 863, "symmetry": "Ag", "relative_intensity": null, "raman_active": true, "kinetic_energy": "O 100%", "motion": "stretches Te–O and Ti–O"}]}, "ground_state": {"method": "r²SCAN", "program": "dft", "energy_above_hull_meV_per_atom": 0, "magnetic_order": "none"}, "notes_on_the_results": {"notes": ["The Born charges, as means over directions and each element's atoms, are 1.38 for Ag, 6.24 for Ti, 5.90 for Te and −2.23 for O. A line's dipole needn't follow from the mean Born charges, since their principal values run from 0.54 to 1.88 for Ag, from 5.28 to 7.64 for Ti, from 4.70 to 7.59 for Te and from −4.51 to −1.01 for O.", "The lowest vibration at Γ, at 9i cm⁻¹, is too near zero to tell whether the crystal would distort."]}, "run_times": {"this_property": ["r²SCAN DFPT Γ-point phonons, permittivity and Born charges with their ground state (18 atoms, 72 k-points, further k-points of its own for the field's response): 85 s on 16 vCPUs (AMD EPYC)."]}}